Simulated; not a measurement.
{"title": "Diffusion of S through Ta, as an interstitial", "series": ["Light impurities in Ta, between the sites", "S in elemental metals, between the sites"], "method": "Plane-wave PAW DFT in VASP 6.6.1, in a neutral periodic cell of the ideal crystal, of fixed size, with no spin–orbit coupling. The supercells have no spin, though PBEsol tested the guest's main structures for a moment. The learned potentials PET-OMat-S 1.0 and PET-MAD-S 1.6 proposed structures and shaped the optimiser's steps, and give none of the values. r²SCAN relaxed them with quicker settings: a coarse 2×2×2 k-mesh, a smearing of 0.2 eV, a cutoff of 400 eV, and softer PAW datasets, some with fewer semicore shells. Those also gave the guest's force constants, by central differences with the host held still. Its final energies are single points at 500 eV, with the recommended or harder datasets, on a 4×4×4 mesh in the coarse mesh's density (Harris's energy), extrapolated from a smearing of 0.1 eV to none. For those each structure was given any symmetry that it had within 0.1 Å, and stretched to those datasets' lattice, which was relaxed at 800 eV. r²SCAN+rVV10, PBEsol and RPBE gave single points at those structures on the coarse mesh, stretched to each one's own lattice (for r²SCAN+rVV10 only to first order, by the pressure), and take r²SCAN's correction for the mesh and its force constants. Each relaxed its own gases and elements.", "search": "Between them the potentials found 4 forms and tried 27 paths. r²SCAN's runs on those that could matter numbered 5 for single points, 1 for relaxations and 1 for searches for saddles. Each new saddle that converged was followed down to its ends. Twenty random cases were searched again, harder and from another seed but with the same potentials. They gave no path that was over 0.02 eV (1%) lower. The guest may push out a host atom that stays near, but the crystal has no other defect. In a real film, grain boundaries are often much faster than the lattice.", "definitions": "A migration barrier is the highest saddle of the lowest path found on which the guest can travel without end in those directions, over its lowest form. Directions are on the conventional cell's three axes. The diffusivity is a lone interstitial's, from harmonic transition-state theory for each hop found, summed over the crystal's network of them. It counts only the guest's own vibrations, and leaves out the host's, tunnelling, recrossing, expansion, melting and changes of phase. The theory fails where a barrier is under a few kT, and an error of 0.1 eV is 0.75 decades at 400 °C. The activation energy and D₀ are those of the tangent to ln D against 1/kT. The permeability is the interstitials' steady flux times a film's thickness, with 1 bar of each named gas on one side and no guest on the other. It assumes a dilute solution, surfaces in equilibrium with the gases, and that no compound of the guest forms, so under a reactive gas it's only a coefficient, to be scaled down to the guest's real activity. A relaxation volume is the defect's swelling of the crystal at a fixed shape: the rise in the cell's pressure times its volume, over the bulk modulus for an even scaling of the perfect crystal. A free crystal's can differ much where the crystal is anisotropic or its atoms shift under pressure, and a small one even in sign. The strain energy is roughly what the even swelling would release, and hasn't been taken off.", "known_errors": "We found no sound measurement for this sort of guest and host, so these values are unchecked. In tests, a still finer mesh moved barriers by up to 0.04 eV (3%) in eight cases, harder datasets at 600 eV by up to 0.01 eV (1%) in six, and a self-consistent density by as much in five. The fine mesh's own correction can be 0.2 eV (about 10%), so the path that the coarse one chose may not be quite the lowest. The cell's size wasn't tested. Relaxation volumes come from the coarse mesh, and were up to 12% off for five interstitials, and probably about 20% for copper's vacancy, though one doubtful test gave 50%. A hop that seemed to lie well under the highest had only one single point, which can miss its top.", "host": {"name": "Ta", "structure": "body-centred cubic", "space_group": "Im-3m (229)", "r²SCAN lattice constants, Å": [3.308, 3.308, 3.308], "r²SCAN bulk modulus, under a uniform stretch with no relaxation, GPa": 202, "supercell": "108 sites, about 14 Å or more from their images"}, "traps": "In r²SCAN, a vacancy binds this guest by 2.56 eV. Such traps lower the effective diffusivity, but not the steady permeation by interstitials.", "values": {"migration barrier in all three dimensions, eV": {"static": {"r²SCAN": 1.2, "r²SCAN+rVV10": 1.21, "PBEsol": 1.21, "RPBE": 1.13}, "with zero-point energies": {"r²SCAN": 1.18, "r²SCAN+rVV10": 1.19, "PBEsol": 1.19, "RPBE": 1.1}}, "agreement": "r²SCAN, r²SCAN+rVV10, PBEsol and RPBE put the lowest static barrier from 1.13 to 1.21 eV, a spread of 7% of r²SCAN's value.", "diffusivity": {"log₁₀ D, with D in m²/s": {"100 °C": {"r²SCAN": -22.9, "r²SCAN+rVV10": -23.0, "PBEsol": -23.0, "RPBE": -21.9}, "400 °C": {"r²SCAN": -15.7, "r²SCAN+rVV10": -15.8, "PBEsol": -15.7, "RPBE": -15.1}, "800 °C": {"r²SCAN": -12.3, "r²SCAN+rVV10": -12.4, "PBEsol": -12.4, "RPBE": -12.0}}, "activation energy at 400 °C, eV": {"r²SCAN": 1.2, "r²SCAN+rVV10": 1.21, "PBEsol": 1.21, "RPBE": 1.12}, "log₁₀ D₀ at 400 °C, with D₀ in m²/s": {"r²SCAN": -6.7, "r²SCAN+rVV10": -6.7, "PBEsol": -6.7, "RPBE": -6.7}}, "log₁₀ of the permeability, in atoms m⁻¹ s⁻¹": {"under S₂": {"100 °C": {"r²SCAN": 14.5, "r²SCAN+rVV10": 16.6, "PBEsol": 13.5, "RPBE": 8.1}, "400 °C": {"r²SCAN": 15.7, "r²SCAN+rVV10": 16.9, "PBEsol": 15.1, "RPBE": 12.2}, "800 °C": {"r²SCAN": 16.3, "r²SCAN+rVV10": 17.1, "PBEsol": 16.0, "RPBE": 14.1}}, "under H₂S and H₂": {"100 °C": {"r²SCAN": 6.6, "r²SCAN+rVV10": 8.8, "PBEsol": 3.6, "RPBE": 0.8}, "400 °C": {"r²SCAN": 12.4, "r²SCAN+rVV10": 13.6, "PBEsol": 10.7, "RPBE": 9.1}, "800 °C": {"r²SCAN": 15.2, "r²SCAN+rVV10": 15.9, "PBEsol": 14.1, "RPBE": 13.1}}}}, "the lowest form, in r²SCAN": {"form": "The guest lies 1.65 Å from the nearest site, which is one of Ta.", "guest's nearest atoms' distances, Å": {"Ta": [2.24, 2.24, 2.39, 2.39, 2.39, 2.39]}, "guest's Bader charge, e": -1.64, "guest's Bader volume, Å³": 15.6, "quanta of the guest's vibrations, meV": [46, 46, 69], "relaxation volume, Å³": 18.6, "strain energy of the fixed cell, eV": 0.11, "atoms around the guest (x y z from it, Å)": "Ta 0.00 0.00 -2.24; Ta 0.00 0.00 2.24; Ta 1.69 -1.69 0.00; Ta -1.69 1.69 0.00; Ta 1.69 1.69 0.00; Ta -1.69 -1.69 0.00; Ta -3.31 0.00 1.68; Ta 0.00 -3.31 1.68"}, "the highest saddle for travel in all three dimensions, in r²SCAN": {"on a hop in which": "the guest moves 1.65 Å", "form": "The guest lies 1.85 Å from the nearest site, which is one of Ta.", "guest's nearest atoms' distances, Å": {"Ta": [2.3, 2.3, 2.3, 2.3, 2.89, 2.89, 2.89, 2.89]}, "guest's Bader charge, e": -1.5, "guest's Bader volume, Å³": 16.0, "quanta of the guest's vibrations across the path, meV": [57, 57], "relaxation volume, Å³": 19.9, "strain energy of the fixed cell, eV": 0.13, "atoms around the guest (x y z from it, Å)": "Ta 0.00 -0.87 -2.13; Ta -2.13 0.87 0.00; Ta 0.00 -0.87 2.13; Ta 2.13 0.87 0.00; Ta 1.62 -2.39 0.00; Ta 0.00 2.39 -1.62; Ta 0.00 2.39 1.62; Ta -1.62 -2.39 0.00"}, "path": {"about": "These hops can be repeated without end, with any steps between forms that differ by under 0.35 Å, which are taken to have no barrier and aren't listed. Energies here are r²SCAN's with the quicker settings, which can be 0.1 eV or more off, over form A, which is the lowest. A form with no energy wasn't fully relaxed in DFT, and its shape may be a learned potential's.", "forms": {"A": {"energy, eV": 0.0, "form": "The guest lies 1.65 Å from the nearest site, which is one of Ta.", "guest's nearest atoms' distances, Å": {"Ta": [2.24, 2.24, 2.39, 2.39, 2.39, 2.39]}}}, "hops": [{"from": "A", "to": "A", "in which": "the guest moves 1.65 Å", "top, eV": 1.24}]}, "run_times": ["a perfect crystal, relaxed in r²SCAN in VASP, 3 runs (1 atoms): 37 to 83 s each on 32 vCPUs (AMD EPYC, Intel Xeon).", "a perfect crystal, relaxed in PBEsol in VASP, 2 runs (1 atoms): 37 to 65 s each on 32 vCPUs (AMD EPYC, Intel Xeon).", "a perfect crystal, relaxed in RPBE in VASP, 2 runs (1 atoms): 53 to 56 s each on 32 vCPUs (AMD EPYC).", "a perfect crystal, relaxed in r²SCAN+rVV10 in VASP, 2 runs (1 atoms): 51 to 73 s each on 32 vCPUs (AMD EPYC).", "a reference gas, relaxed in r²SCAN in VASP, with its vibrations, 3 runs (2 to 3 atoms): 197 to 384 s each on 16 vCPUs (AMD EPYC).", "a reference gas, relaxed in PBEsol in VASP, with its vibrations, 3 runs (2 to 3 atoms): 159 to 232 s each on 16 vCPUs (AMD EPYC).", "a reference gas, relaxed in RPBE in VASP, with its vibrations, 3 runs (2 to 3 atoms): 90 to 222 s each on 16 vCPUs (AMD EPYC, Intel Xeon).", "a reference gas, relaxed in r²SCAN+rVV10 in VASP, with its vibrations, 3 runs (2 to 3 atoms): 550 to 1,131 s each on 16 vCPUs (AMD EPYC, Intel Xeon).", "single points in r²SCAN and r²SCAN+rVV10 in VASP, with Bader charges by critic2, and r²SCAN's levels on the fine mesh, 3 runs (108 to 109 atoms): 3,796 to 4,610 s each on 32 vCPUs (AMD EPYC).", "a PBEsol single point in VASP, on the coarse mesh, 3 runs (108 to 109 atoms): 1,000 to 1,259 s each on 16 vCPUs (AMD EPYC).", "a RPBE single point in VASP, on the coarse mesh, 3 runs (108 to 109 atoms): 1,387 to 2,104 s each on 16 vCPUs (AMD EPYC).", "a search for forms and paths with the learned potential PET-OMat-S 1.0, which only proposes structures (109 atoms): 166 s on 8 vCPUs (Intel Xeon).", "a search for forms and paths with the learned potential PET-MAD-S 1.6, which only proposes structures (109 atoms): 269 s on 8 vCPUs (Intel Xeon).", "the choice of the next runs, with any further paths from the learned potential PET-OMat-S 1.0, 3 runs: 2 to 3 s each on 4 vCPUs (AMD EPYC).", "a r²SCAN single point in VASP, to screen a proposed structure, 5 runs (109 atoms): 1,994 to 7,002 s each on 16 vCPUs (AMD EPYC).", "a r²SCAN relaxation in VASP, with the guest's force constants (109 atoms): 3,937 s on 32 vCPUs (Intel Xeon).", "a r²SCAN search for a saddle in VASP, with the guest's force constants and a descent to its ends (109 atoms): 8,044 s on 32 vCPUs (AMD EPYC).", "PBEsol single points in VASP, with and without spin, 2 runs (109 atoms): 3,303 to 4,115 s each on 16 vCPUs (AMD EPYC, Intel Xeon)."]}